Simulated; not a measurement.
{"material": "P-4m2 Si₃Ge(112) [diamond structure (110)] on Fm-3m CeO₂(110)", "family": "junctions of semiconductors and insulators", "design": {"substrate": "CeO2", "film": "Si3Ge", "fit": 1}, "method": "One abrupt interface between two stoichiometric slabs in vacuum, at 0 K, with the film strained to the substrate. Indices are on the axes of each space group's standard setting. Each crystal was relaxed beforehand in r²SCAN+rVV10 in VASP. The learned potential PET-MAD ranked its faces and endings, and with D3 chose the arrangement, and but for magnetic metals and some other magnets set the film's thinning and inner displacements and each slab's far face, which DFT holds as they are. r²SCAN+rVV10 in our DFT code (PAW, 480 eV, dipole correction) relaxed up to 6 Å on each side of the interface, and the same atoms of each slab alone, for up to three pairs of endings. The values are those of the pair with the highest work of separation less the cost of its two cuts, which is the potential's less what the bare slabs gain in DFT. Band edges are those of the unstrained bulk crystals in HSE06, plus any spin–orbit shift from r²SCAN in VASP, lined up by the atoms' potentials in each slab's middle, and followed to the interface along any field there.", "check_against_measurements": {"summary": "The valence offsets were compared with published measurements on 103 pairs, whatever face was measured, and the conduction offsets on 40, many of them derived from measured gaps. They were 0.91 and 0.93 eV off (root mean square). Half of the valence offsets were within 0.38 eV, but 19 missed by over 1 eV, and the worst by 3.9 eV. Sorted afterwards, those with a face that is said to be made neutral by a partly filled plane, or with a warning of a field, did no better than predicting no change, and those with a gap of over 6 eV were about 1.2 eV off. The work and the dipole are unchecked. About a fifth of the library was added after this comparison: most of its magnets, ordered alloys and semimetals, every crystal of over 24 atoms, and those with Pr, Nd or a noble gas.", "properties": {"valence offset": {"bar": "missed, with a mean error in a change of 0.92 eV, against a bar of 0.35 and 1.76 for predicting no change", "least_change_taken_as_resolved": "0.95 eV"}, "conduction offset": {"bar": "missed, with a mean error in a change of 0.70 eV, against a bar of 0.35 and 1.42 for predicting no change", "least_change_taken_as_resolved": "0.95 eV"}}}, "warnings": ["Si₃Ge is a small ordered cell, which stands for a crystal whose mixed atoms are usually disordered. Its gap and band edges may differ from a random one's by a few tenths of an eV.", "Nothing tests how far the two crystals would react in time, or whether this interface could be grown. Other faces, endings or oxygen contents can give very different values."], "caution": "Some of these results are doubtful; see the notes after them.", "substrate": {"formula": "CeO2", "space_group": "Fm-3m", "lattice_lengths_A": [5.422, 5.422, 5.422], "face": "(110)", "cells_in_the_ending": 1, "outer_planes_before_relaxing": "CeO₂, CeO₂ at 1.9 Å", "on_the_relaxed_bare_face": "each element's outermost atom lies at a depth of 0.0 Å for O and 0.1 Å for Ce", "hse06_gap_eV": 3.48, "r2scan_rvv10_gap_without_spin_orbit_coupling_eV": 2.23, "spin_orbit_coupling_included": true, "bare_ionisation_energy_eV": 6.05, "bare_electron_affinity_eV": 2.57}, "film": {"formula": "Si3Ge", "space_group": "P-4m2", "lattice_lengths_A": [3.868, 3.868, 5.496], "face": "(112)", "cells_in_the_ending": 1, "outer_planes_before_relaxing": "Si₃Ge, Si₃Ge at 2.0 Å", "on_the_relaxed_bare_face": "each element's outermost atom lies at a depth of 0.0 Å for Ge and 0.3 Å for Si", "note": "The lattice lengths are the unstrained crystal's, and the bare levels the strained film's.", "hse06_gap_eV": 0.82, "r2scan_rvv10_gap_without_spin_orbit_coupling_eV": 0.47, "spin_orbit_coupling_included": true, "bare_ionisation_energy_eV": 5.24, "bare_electron_affinity_eV": 4.41}, "fit": "1 cell of Si₃Ge(112) on 2 of CeO₂(110), with [1-10] along [001], in 41.6 Å² and 112 atoms; the film is strained by −0.9% and −1.1% in the plane and +0.6% along its normal", "values": {"valence_offset_eV": 2.41, "conduction_offset_eV": -0.24, "work_of_separation_J_per_m2": 2.53, "shortest_distance_across_A": 1.65, "interface_dipole_eV": 1.6, "alignment": "straddling (type I), with the lower conduction edge in Si₃Ge and the higher valence edge in Si₃Ge"}, "standard_errors": {}, "definitions": {"valence_offset_eV": "The film's valence edge less the substrate's.", "conduction_offset_eV": "The film's conduction edge less the substrate's.", "work_of_separation_J_per_m2": "The energy to part the interface into two relaxed slabs, with the film still strained.", "shortest_distance_across_A": "The shortest distance between an atom of the substrate and one of the film.", "interface_dipole_eV": "How far joining raises the film's levels against the substrate's, from where a common vacuum level puts them."}, "search": ["the learned potential PET-MAD, with D3's dispersion, relaxed 32 placings, and has a work of separation of 2.67 J/m² for this one", "CeO₂ ends, before relaxing and in one cell of its face, in CeO₂, CeO₂ at 1.9 Å", "Si₃Ge ends, before relaxing and in one cell of its face, in Si₃Ge, Si₃Ge at 2.0 Å", "Si₃Ge's indices are on its ordered cell's axes, and its (112) is the (110) face of its parent diamond structure", "the far face of Si₃Ge, away from the interface, is capped with hydrogen, which the count of atoms includes"], "other_endings": [], "bonding": "shortest distance across 1.65 Å (Si–O, the film's atom first); contacts within 1.17 times their covalent radii and 0.7 Å of both atoms' shortest: Si–O 7.2 per nm² at 1.65–1.67 Å, Si–Ce 2.4 per nm² at 3.08 Å", "structure": {"cell_A": [[0.0, 5.422, 0.0], [-7.668, 0.0, 0.0], [0.0, 0.0, 56.0]], "symbols": "Ce O O Ce O O Ce O O Ce O O Ce O O Ce O O Ce O O Ce O O Ce O O Ce O O Ce O O Ce O O Ce O O Ce O O Ce O O Ce O O Ce O O Ce O O Ce O O Ce O O Si Ge Si Si Si Ge Si Si Si Ge Si Si Si Ge Si Si Si Ge Si Si Si Ge Si Si Si Ge Si Si Si Ge Si Si Si Ge Si Si Si Ge Si Si Si Ge Si Si Si Ge Si Si H H H H", "substrate_atoms": 60, "positions_from_the_learned_potential_A": [[-1.92, 2.71, 6.98], [-3.84, 3.99, 6.86], [-7.67, 1.42, 6.85], [-3.83, 5.42, 8.62], [-1.91, 1.36, 8.73], [-1.92, 4.06, 8.73], [-1.92, 2.71, 10.69], [-3.84, 4.06, 10.64], [-3.83, 1.35, 10.64], [-0.0, 0.0, 12.55], [-1.92, 1.36, 12.55], [-1.92, 4.07, 12.55], [-1.92, 2.71, 14.47], [-0.0, 4.07, 14.47], [-3.83, 1.36, 14.47], [-3.83, 0.0, 16.39], [-1.92, 1.36, 16.39], [-1.92, 4.07, 16.39], [-1.92, 2.71, 18.3], [-3.83, 4.07, 18.3], [-0.0, 1.36, 18.3], [-3.83, 0.0, 20.17], [-1.91, 1.36, 20.27], [-1.93, 4.08, 20.29], [-1.92, 2.78, 22.1], [-3.92, 4.06, 22.21], [-3.75, 1.33, 22.36], [-3.78, 5.33, 24.05], [-1.99, 1.14, 24.99], [-1.88, 4.14, 23.92], [-5.75, 2.71, 6.98], [-0.01, 3.99, 6.86], [-3.83, 1.42, 6.85], [-7.67, 5.42, 8.62], [-5.75, 1.36, 8.73], [-5.75, 4.06, 8.73], [-5.75, 2.71, 10.69], [-0.0, 4.06, 10.64], [-7.67, 1.35, 10.64], [-3.83, 0.0, 12.55], [-5.75, 1.36, 12.55], [-5.75, 4.07, 12.55], [-5.75, 2.71, 14.47], [-3.83, 4.07, 14.47], [0.0, 1.36, 14.47], [0.0, 0.0, 16.39], [-5.75, 1.36, 16.39], [-5.75, 4.07, 16.39], [-5.75, 2.71, 18.3], [0.0, 4.07, 18.3], [-3.83, 1.36, 18.3], [-0.01, 5.42, 20.17], [-5.76, 1.35, 20.32], [-5.74, 4.05, 20.23], [-5.76, 2.71, 22.08], [-7.6, 4.07, 22.16], [-0.08, 1.33, 22.41], [-0.09, 5.35, 24.05], [-5.69, 1.39, 24.5], [-5.85, 3.97, 24.29], [-4.26, 4.65, 47.94], [-2.3, 0.54, 47.92], [-6.17, 0.55, 47.91], [-0.38, 4.59, 47.91], [-6.18, 1.91, 46.0], [-4.23, 3.27, 46.0], [-0.41, 3.27, 45.98], [-2.3, 1.89, 45.97], [-0.44, 4.62, 44.06], [-6.15, 0.55, 44.05], [-2.33, 0.56, 44.03], [-4.22, 4.6, 44.02], [-2.36, 1.91, 42.11], [-0.41, 3.26, 42.1], [-4.25, 3.27, 42.09], [-6.14, 1.88, 42.08], [-4.27, 4.62, 40.16], [-2.31, 0.55, 40.15], [-6.16, 0.56, 40.14], [-0.38, 4.59, 40.13], [-6.17, 1.91, 38.21], [-4.22, 3.26, 38.2], [-0.4, 3.27, 38.19], [-2.29, 1.88, 38.18], [-0.41, 4.62, 36.26], [-6.13, 0.55, 36.25], [-2.31, 0.56, 36.24], [-4.19, 4.59, 36.23], [-2.32, 1.91, 34.31], [-0.37, 3.26, 34.3], [-4.22, 3.27, 34.29], [-6.1, 1.88, 34.28], [-4.23, 4.62, 32.36], [-2.28, 0.55, 32.35], [-6.13, 0.56, 32.33], [-0.34, 4.59, 32.33], [-6.13, 1.89, 30.43], [-4.21, 3.31, 30.33], [-0.36, 3.23, 30.45], [-2.26, 1.87, 30.32], [-0.3, 4.47, 28.49], [-6.27, 0.72, 28.36], [-2.23, 0.45, 28.39], [-4.24, 4.71, 28.34], [-1.98, 1.85, 26.49], [-7.42, 2.62, 26.99], [-3.7, 3.43, 26.49], [-5.64, 2.76, 25.42], [-4.26, 3.75, 49.13], [-2.27, 1.47, 49.15], [-6.2, 1.43, 49.12], [-0.37, 3.7, 49.11]], "relaxed_positions_A": [[-1.92, 2.71, 6.98], [-3.84, 3.99, 6.86], [-7.67, 1.42, 6.85], [-3.83, 5.42, 8.62], [-1.91, 1.36, 8.73], [-1.92, 4.06, 8.73], [-1.92, 2.71, 10.69], [-3.84, 4.06, 10.64], [-3.83, 1.35, 10.64], [0.0, 0.0, 12.55], [-1.92, 1.36, 12.55], [-1.92, 4.07, 12.55], [-1.92, 2.71, 14.47], [0.0, 4.07, 14.47], [-3.83, 1.36, 14.47], [-3.83, 0.0, 16.39], [-1.92, 1.36, 16.39], [-1.92, 4.07, 16.39], [-1.92, 2.71, 18.3], [-3.83, 4.07, 18.3], [0.0, 1.36, 18.3], [-3.83, -0.0, 20.2], [-1.91, 1.37, 20.27], [-1.93, 4.08, 20.28], [-1.92, 2.77, 22.11], [-3.92, 4.05, 22.2], [-3.77, 1.33, 22.36], [-3.78, 5.32, 24.05], [-1.97, 1.16, 24.96], [-1.89, 4.13, 23.93], [-5.75, 2.71, 6.98], [-0.01, 3.99, 6.86], [-3.83, 1.42, 6.85], [-7.67, 5.42, 8.62], [-5.75, 1.36, 8.73], [-5.75, 4.06, 8.73], [-5.75, 2.71, 10.69], [-0.0, 4.06, 10.64], [-7.67, 1.35, 10.64], [-3.83, 0.0, 12.55], [-5.75, 1.36, 12.55], [-5.75, 4.07, 12.55], [-5.75, 2.71, 14.47], [-3.83, 4.07, 14.47], [0.0, 1.36, 14.47], [0.0, 0.0, 16.39], [-5.75, 1.36, 16.39], [-5.75, 4.07, 16.39], [-5.75, 2.71, 18.3], [0.0, 4.07, 18.3], [-3.83, 1.36, 18.3], [-0.0, 5.41, 20.19], [-5.76, 1.34, 20.31], [-5.75, 4.04, 20.22], [-5.76, 2.7, 22.08], [-7.59, 4.09, 22.17], [-0.07, 1.35, 22.4], [-0.07, 5.35, 24.04], [-5.71, 1.37, 24.5], [-5.84, 3.96, 24.29], [-4.23, 4.67, 47.94], [-2.28, 0.56, 47.93], [-6.14, 0.57, 47.91], [-0.35, 4.61, 47.91], [-6.15, 1.93, 46.01], [-4.21, 3.29, 46.0], [-0.38, 3.29, 45.98], [-2.27, 1.91, 45.97], [-0.41, 4.64, 44.06], [-6.13, 0.57, 44.05], [-2.3, 0.58, 44.04], [-4.19, 4.62, 44.02], [-2.33, 1.93, 42.11], [-0.38, 3.28, 42.11], [-4.23, 3.29, 42.09], [-6.11, 1.9, 42.08], [-4.24, 4.64, 40.16], [-2.29, 0.57, 40.16], [-6.14, 0.58, 40.14], [-0.35, 4.61, 40.13], [-6.15, 1.93, 38.21], [-4.2, 3.28, 38.21], [-0.38, 3.29, 38.19], [-2.26, 1.9, 38.18], [-0.39, 4.64, 36.26], [-6.1, 0.57, 36.26], [-2.28, 0.58, 36.24], [-4.17, 4.61, 36.23], [-2.3, 1.93, 34.31], [-0.34, 3.28, 34.3], [-4.19, 3.29, 34.29], [-6.08, 1.9, 34.28], [-4.2, 4.64, 32.36], [-2.25, 0.57, 32.35], [-6.1, 0.58, 32.34], [-0.32, 4.61, 32.33], [-6.11, 1.9, 30.42], [-4.2, 3.32, 30.35], [-0.34, 3.25, 30.45], [-2.24, 1.88, 30.32], [-0.28, 4.49, 28.49], [-6.24, 0.72, 28.35], [-2.21, 0.47, 28.37], [-4.22, 4.71, 28.34], [-1.97, 1.87, 26.46], [-7.43, 2.64, 26.99], [-3.71, 3.43, 26.47], [-5.65, 2.74, 25.41], [-4.23, 3.77, 49.14], [-2.25, 1.49, 49.15], [-6.18, 1.45, 49.13], [-0.34, 3.72, 49.11]], "largest_force_eV_per_A": 0.009}, "notes_on_the_results": {"warnings": ["Alone, the slab of Si₃Ge has states deep in its gap, as a face that isn't fully reconstructed does. Its bare levels, the dipole and the work may therefore be far from a real surface's, and so may the line-up where the crystals hardly bond.", "The joined cell has next to no gap in r²SCAN, so the offsets depend on how the states there are filled.", "The joined cell has rearranged, moving an atom of Si in Si₃Ge by 1.4 Å, and another search could end elsewhere."]}, "run_times": ["structure search with the learned potential PET-MAD and D3 (112 atoms): 364 s on 16 vCPUs (AMD EPYC).", "r²SCAN+rVV10 potentials and edges of a bulk crystal in our DFT code (3 atoms): 14 s on 16 vCPUs (AMD EPYC).", "HSE06 band edges of a bulk crystal in our DFT code (3 atoms): 74 s on 16 vCPUs (AMD EPYC).", "r²SCAN+rVV10 potentials and edges of a bulk crystal in our DFT code (4 atoms): 4 s on 16 vCPUs (AMD EPYC).", "HSE06 band edges of a bulk crystal in our DFT code (4 atoms): 7 s on 16 vCPUs (AMD EPYC).", "r²SCAN+rVV10 relaxation of a slab in our DFT code, 2 runs (60 to 112 atoms): 239 to 2,883 s each on 16 vCPUs (AMD EPYC).", "r²SCAN+rVV10 single point of a slab in our DFT code, 2 runs (60 to 112 atoms): 131 to 1,933 s each on 16 vCPUs (AMD EPYC).", "r²SCAN+rVV10 relaxation of a slab in our DFT code (52 atoms): 60 s on 16 vCPUs (AMD EPYC).", "r²SCAN+rVV10 single point of a slab in our DFT code (52 atoms): 25 s on 16 vCPUs (AMD EPYC)."]}